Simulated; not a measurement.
{"film": "amorphous InGaZnO₄ of low density (5.53 g/cm³)", "defect": "an added H₂ molecule", "series": "H₂ molecules in amorphous InGaZnO₄ of low density (5.53 g/cm³), from site to site", "method": "Plane-wave PAW DFT in our DFT code, at the one k-point (¼, ¼, ¼) and at the film's own fixed lattice. r²SCAN found the structures, with the middle of a smooth cutoff at 330 eV in the searches and then at 540 eV. HSE06, DD-PBE0 and HISS are single points at those structures, at 510 eV. DD-PBE0 has 1/ε∞ = 0.292 of exact exchange, by the film's calculated ε∞, and HISS is a double range-separated hybrid. An even number of electrons was relaxed without spin, and then tested for a lower magnetic state in r²SCAN, but in the hybrids only at saddles with a narrow gap. \"HSE06, relaxed\" is no single point, but has each structure converged again in HSE06. At each charge DFT relaxed starting structures about the site, and for a full shell that stayed there a learned potential proposed more. The lowest form at the site was taken, which needn't be the lowest in the cell. Where hops were searched, it then settled, step by step, into any lower minimum that it reaches with its electrons kept, either over less than 0.2 eV or, if that minimum is no hop away, by a way no higher than its lowest hop. Values are for the settled form unless they say otherwise. Only intact H₂ was searched, and a split pair may lie lower. Its turning is treated as a harmonic vibration, which is crude in a wide void. A hop moves an O or H by over 1.5 Å to another site, or changes what an H is bonded to. It keeps any trapped electrons at every minimum and saddle on its way, and in r²SCAN has a barrier back of at least 0.15 eV. Its barrier is r²SCAN's highest saddle over the start, with no zero-point energy or correction for images. Where it has several, those within 0.1 eV of that one were tested too, and some lower ones, as where its prefactor is large. Its rate adds the waiting time over any of them that lengthens the wait by a quarter or more in some method. An untested one may still be the slowest. A rate is along that one way, and counts no time in any minimum but the start. A hop's end may fall further. A single hop may be undone, so these aren't the activation energies of diffusion. Climbing-image nudged elastic bands (NEBs) ran towards the likeliest neighbouring minima. A saddle was sought at each hump, and any that converged was relaxed down both sides, until saddles, or NEBs with no hump, joined the two ends, or a few rounds had run. The lowest hops found are given, with each sort of end in turn. Rates are from harmonic transition-state theory with quantum modes and no thermal expansion, times Skodje and Truhlar's tunnelling factor for a parabolic barrier. A prefactor is one saddle's rate divided by exp(−barrier/kT), so it includes the zero-point energy, which the barrier leaves out. Every method's rate has r²SCAN's prefactor, in which any other mode within 15 cm⁻¹ of zero counts as 15. The modes are the whole cell's, at the lower cutoff. Structures and charges are r²SCAN's. In, Ga and Zn count as bonded to O within 2.65, 2.35 and 2.5 Å, and to H within 2.45, 2.2 and 2.25. A bond to O is broken or made if it passes that by 0.15 Å on both sides. Coordinates are in Å from the O, the vacant site, the H or the middle of two H.", "film's_making": "The film is modelled by 8 cubic, periodic and stoichiometric cells of 168 atoms, with no surface and no hydrogen of their own. A learned potential cooled each from a melt, at 10 K/ps from 1,900 to 700 K, in a swollen box that it then released, which left it less dense, with wider voids. r²SCAN relaxed the cells to zero pressure, though a cube keeps a shear stress of about 1 GPa, and aged them: it put a vacancy (neutral, and +2) or a proton at each O, or a hydride beside each metal atom, relaxed, undid that and relaxed again, and kept any form that was over 0.04 eV lower with no O–O or metal–metal bond. A wider search can still find lower ones. A sputtered or ALD film isn't made so, and its structure may differ.", "known_errors": "At 34 sites r²SCAN's search was repeated with twice the effort and another seed. Of their 50 lowest barriers, 37 stayed within 0.05 eV. The rest moved by a median of 24%, and three several-fold, mostly as the defect began in another form. At the full cutoff and with opposite finite differences, 12 hops' r²SCAN prefactors moved by 0.08 of a decade (root mean square; 20%), but the harmonic approximation itself wasn't tested. Converged again in cells eight times as large, in r²SCAN at the lower cutoff, 61 barriers moved by 0.10 eV (root mean square; 12% of their mean), and most where the defect rearranges the film widely. Nine more had saddles whose filled level lay over r²SCAN's conduction edge or within 0.3 eV of it, and at least four of those ionised. Even with their electrons kept at the defect, the nine fell by 25% on average (17% in HSE06 at those structures), and two by over 75%. At the same structures, 31 r²SCAN barriers differed in VASP by 0.05 eV (root mean square; 6%). Against the RPA at the same structures, 36 barriers of defects with H were on average 12% lower in r²SCAN, and 7 to 8% in HSE06 and DD-PBE0, while HISS's scattered by 12%. For 24 of bare vacancies, the root mean square difference was 5% in HSE06 and DD-PBE0, 10% in r²SCAN and 14% in HISS.", "lab_check": "We found no measured barrier or rate that is known to be this defect's, so these values are unchecked. Models of films' anneals and transistors' drift that were built on like calculations have missed their tests against measurements.", "cell": {"atoms": "In24 Ga24 Zn24 O96", "side_Å": 13.11, "film's_density_g/cm³": 5.53}, "site": "cell 1, site 157, an O that was chosen beside its cell's widest void", "charges": [{"charge": "0", "start": {"hydrogen_is": "H₂", "hydrogen": [{"nearest_O_Å": 2.74, "other_H_Å": 0.749, "Bader_charge_e": -0.01}, {"nearest_O_Å": 2.632, "other_H_Å": 0.749, "Bader_charge_e": 0.0}]}, "search": "99 relaxations at neighbouring places, 62 NEBs and 66 saddles", "hops": [{"hop": "H₂ moves to another place", "saddles_on_the_way": 1, "H_moves_Å": [5.36, 6.1], "film's_change": {"furthest_move": "O by 0.10 Å"}, "saddle": {"its_unstable_mode_moves_most": "H", "hydrogen": [{"nearest_O_Å": 1.778, "other_H_Å": 0.766, "Bader_charge_e": 0.16}, {"nearest_O_Å": 2.248, "its_metals": "Zn at 2.01 Å (4 O)", "other_H_Å": 0.766, "Bader_charge_e": -0.18}], "atoms_within_3.5_Å_of_the_moving_H_xyz": "H 0.00 0.00 0.00; H -0.76 -0.02 0.04; Zn 1.42 -1.13 0.88; O 1.55 -1.10 -1.21; Ga 0.59 0.11 -2.28; O -2.27 0.79 0.51; O 0.29 -0.64 2.50; Zn -1.36 0.56 2.29; O -0.96 1.04 -2.34; In -1.51 2.41 -0.72; O 2.97 0.06 0.66; O 2.05 1.30 -2.13; O 0.45 3.24 -0.59; O 1.51 -3.02 0.70; Ga 3.28 0.09 -1.20", "imaginary_wavenumber_cm⁻¹": 300}, "end": {"hydrogen_is": "H₂", "hydrogen": [{"nearest_O_Å": 2.331, "other_H_Å": 0.748, "Bader_charge_e": -0.1}, {"nearest_O_Å": 2.144, "other_H_Å": 0.748, "Bader_charge_e": 0.07}]}, "end_over_the_start_eV": {"r²SCAN": 0.28, "HSE06": 0.33, "DD-PBE0": 0.32, "HISS": 0.3, "HSE06, relaxed": 0.33}, "barrier_eV": {"r²SCAN": 0.56, "HSE06": 0.6, "DD-PBE0": 0.59, "HISS": 0.59, "HSE06, relaxed": 0.61}, "barrier's_range_across_methods": {"eV": 0.05, "percent_of_their_mean": 8}, "zero-point_change_eV": 0.07, "rates": {"100 °C": {"prefactor_THz": 0.045, "log10_of_the_rate_per_second": {"r²SCAN": 3.1, "HSE06": 2.5, "DD-PBE0": 2.7, "HISS": 2.7, "HSE06, relaxed": 2.4}, "range_in_decades": 0.6, "H's_rate_over_D's": 1.2}, "250 °C": {"prefactor_THz": 0.053, "log10_of_the_rate_per_second": {"r²SCAN": 5.3, "HSE06": 4.9, "DD-PBE0": 5.1, "HISS": 5.1, "HSE06, relaxed": 4.9}, "range_in_decades": 0.4, "H's_rate_over_D's": 1.3}, "400 °C": {"prefactor_THz": 0.056, "log10_of_the_rate_per_second": {"r²SCAN": 6.5, "HSE06": 6.2, "DD-PBE0": 6.3, "HISS": 6.4, "HSE06, relaxed": 6.2}, "range_in_decades": 0.3, "H's_rate_over_D's": 1.4}}}, {"hop": "from H₂ to one H on metal and a hydroxyl", "saddles_on_the_way": 1, "H_moves_Å": [2.28, 4.2], "film's_change": {"furthest_move": "O by 0.56 Å", "move_over_0.5_Å": "1 O"}, "saddle": {"its_unstable_mode_moves_most": "H", "hydrogen": [{"nearest_O_Å": 1.282, "next_O_Å": 2.8, "between_those_O_Å": 3.1, "nearest_O's_metals": "Zn at 2.07 Å (4 O), In at 2.13 Å (5 O), In at 2.24 Å (6 O)", "other_H_Å": 0.949, "Bader_charge_e": 0.39}, {"nearest_O_Å": 2.217, "its_metals": "Zn at 1.84 Å (4 O)", "other_H_Å": 0.949, "Bader_charge_e": -0.39}], "atoms_within_3.5_Å_of_the_moving_H_xyz": "H 0.00 0.00 0.00; H 0.75 -0.57 -0.12; O -0.84 0.90 0.36; Zn 0.01 0.78 2.25; Zn 2.43 -0.85 0.59; In -0.12 2.62 -0.88; O 0.36 1.25 -2.48; O 1.60 -0.42 2.42; Ga 1.91 0.32 -2.45; In -2.94 1.24 0.24; O 2.88 -0.89 -1.42", "imaginary_wavenumber_cm⁻¹": 717}, "end": {"hydrogen_is": "one H on metal and a hydroxyl", "hydrogen": [{"nearest_O_Å": 0.969, "next_O_Å": 2.81, "between_those_O_Å": 3.2, "nearest_O's_metals": "Zn at 2.14 Å (4 O), In at 2.17 Å (5 O), In at 2.44 Å (6 O)", "other_H_Å": 1.955, "Bader_charge_e": 0.59}, {"nearest_O_Å": 2.392, "its_metals": "Zn at 1.80 Å (4 O), Ga at 1.82 Å (4 O)", "other_H_Å": 1.955, "Bader_charge_e": -0.5}]}, "end_over_the_start_eV": {"r²SCAN": 0.2, "HSE06": 0.16, "DD-PBE0": 0.14, "HISS": 0.18, "HSE06, relaxed": 0.17}, "barrier_eV": {"r²SCAN": 0.57, "HSE06": 0.63, "DD-PBE0": 0.64, "HISS": 0.72, "HSE06, relaxed": 0.64}, "barrier's_range_across_methods": {"eV": 0.15, "percent_of_their_mean": 24}, "zero-point_change_eV": -0.02, "rates": {"100 °C": {"prefactor_THz": 1.1, "log10_of_the_rate_per_second": {"r²SCAN": 4.4, "HSE06": 3.5, "DD-PBE0": 3.4, "HISS": 2.3, "HSE06, relaxed": 3.3}, "range_in_decades": 2.1, "H's_rate_over_D's": 2.6}, "250 °C": {"prefactor_THz": 0.54, "log10_of_the_rate_per_second": {"r²SCAN": 6.3, "HSE06": 5.7, "DD-PBE0": 5.5, "HISS": 4.8, "HSE06, relaxed": 5.5}, "range_in_decades": 1.5, "H's_rate_over_D's": 2.3}, "400 °C": {"prefactor_THz": 0.35, "log10_of_the_rate_per_second": {"r²SCAN": 7.3, "HSE06": 6.8, "DD-PBE0": 6.7, "HISS": 6.1, "HSE06, relaxed": 6.7}, "range_in_decades": 1.2, "H's_rate_over_D's": 2.1}}}, {"hop": "from H₂ to one H on metal and a hydroxyl", "saddles_on_the_way": 1, "H_moves_Å": [1.1, 1.53], "film's_change": {"furthest_move": "O by 0.56 Å", "move_over_0.5_Å": "1 O", "bonds_broken": "1 Ga–O"}, "saddle": {"its_unstable_mode_moves_most": "H", "hydrogen": [{"nearest_O_Å": 2.238, "its_metals": "In at 2.01 Å (5 O)", "other_H_Å": 0.994, "Bader_charge_e": -0.4}, {"nearest_O_Å": 1.252, "next_O_Å": 2.66, "between_those_O_Å": 3.14, "nearest_O's_metals": "Ga at 1.83 Å (4 O), Ga at 1.87 Å (5 O)", "other_H_Å": 0.994, "Bader_charge_e": 0.42}], "atoms_within_3.5_Å_of_the_moving_H_xyz": "H 0.00 0.00 0.00; H 0.87 0.40 0.26; O -1.11 -0.56 -0.12; Ga -1.49 -0.87 1.65; In 0.78 1.75 1.74; O -0.78 2.48 0.55; Ga -2.22 -0.32 -1.61; O -0.55 0.29 2.70; O 0.97 -2.88 -0.49; O -1.62 1.34 -2.25; O -1.12 -1.71 -2.55; Ga -0.70 -3.08 -1.33", "imaginary_wavenumber_cm⁻¹": 876}, "end": {"hydrogen_is": "one H on metal and a hydroxyl", "hydrogen": [{"nearest_O_Å": 2.494, "its_metals": "In at 1.82 Å (5 O)", "other_H_Å": 1.547, "Bader_charge_e": -0.43}, {"nearest_O_Å": 0.997, "next_O_Å": 2.69, "between_those_O_Å": 3.11, "nearest_O's_metals": "Ga at 1.87 Å (4 O), Ga at 1.92 Å (5 O)", "other_H_Å": 1.547, "Bader_charge_e": 0.6}]}, "end_over_the_start_eV": {"r²SCAN": 0.47, "HSE06": 0.41, "DD-PBE0": 0.38, "HISS": 0.33, "HSE06, relaxed": 0.42}, "barrier_eV": {"r²SCAN": 0.64, "HSE06": 0.66, "DD-PBE0": 0.66, "HISS": 0.66, "HSE06, relaxed": 0.68}, "barrier's_range_across_methods": {"eV": 0.04, "percent_of_their_mean": 6}, "zero-point_change_eV": 0.02, "rates": {"100 °C": {"prefactor_THz": 0.3, "log10_of_the_rate_per_second": {"r²SCAN": 2.9, "HSE06": 2.5, "DD-PBE0": 2.6, "HISS": 2.6, "HSE06, relaxed": 2.3}, "range_in_decades": 0.5, "H's_rate_over_D's": 2.8}, "250 °C": {"prefactor_THz": 0.16, "log10_of_the_rate_per_second": {"r²SCAN": 5.0, "HSE06": 4.8, "DD-PBE0": 4.9, "HISS": 4.9, "HSE06, relaxed": 4.7}, "range_in_decades": 0.4, "H's_rate_over_D's": 2.4}, "400 °C": {"prefactor_THz": 0.1, "log10_of_the_rate_per_second": {"r²SCAN": 6.2, "HSE06": 6.1, "DD-PBE0": 6.1, "HISS": 6.1, "HSE06, relaxed": 6.0}, "range_in_decades": 0.3, "H's_rate_over_D's": 2.2}}}], "notes": ["It also shifts to and from a neighbouring place, over less than 0.2 eV and with too low a barrier back to count as a hop."]}], "note_on_the_runs": "A run of rough relaxations has up to four, with the time of all and the steps of the longest.", "run_times": ["rough r²SCAN relaxations of a search, in our DFT code, 27 runs (170 atoms): 112 to 883 s each on 8 vCPUs (AMD EPYC).", "rough r²SCAN bands, with their saddles and descents, in our DFT code, 62 runs (170 atoms): 107 to 2,866 s each on 8 vCPUs (AMD EPYC).", "r²SCAN saddle search and single point, in our DFT code, 3 runs (170 atoms): 327 to 356 s each on 8 vCPUs (AMD EPYC).", "single points in HSE06, DD-PBE0, HISS, with the search for lower states, in our DFT code, 6 runs (170 atoms): 40 to 53 s each on one H200.", "HSE06 saddle search and single point, in our DFT code, 3 runs (170 atoms): 33 to 37 s each on one H200.", "r²SCAN relaxation and single point, in our DFT code, 3 runs (170 atoms): 249 to 305 s each on 8 vCPUs (AMD EPYC).", "HSE06 relaxation and single point, in our DFT code, 3 runs (170 atoms): 30 to 31 s each on one H200.", "the whole cell's rough r²SCAN force constants, by finite differences, in our DFT code, 4 runs (170 atoms): 180 to 220 s each on one H200."]}